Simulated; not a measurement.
{"formula": "Cd2PbSb2", "space_group": "P-3m1", "property": "band gap", "method": {"name": "HSE06, without phonons or spin–orbit coupling, but for the values that name the coupling", "program": "dft", "known_error": "In our tests on 27 semiconductors to which it gave under 1 eV, HSE06 missed the measured gap by 0.2 eV on average."}, "notes": ["HSE06's band edges were sought on its k-mesh, at points where the ground state's bands lie at or near their edges, and where its own levels pointed to a narrower gap. So a place that symmetry doesn't fix is usually taken from those bands, and is only rough.", "The change that spin–orbit coupling makes to the gap is from HSE06 made self-consistent with it.", "The gap with the coupling is the one to compare with measurement.", "In our tests on 16 gaps under 4 eV, HSE06 with the coupling was 0.2 eV narrower than measured on average, and it can be 1 eV narrower in an ionic crystal.", "Coordinates of k are in the reciprocal axes of the conventional cell."], "caution": "Some of these results are doubtful; see the notes after them.", "values": {"band_gap_eV": 0.33, "gap_type": "indirect", "valence_top_at": "near k = (0, 0.06, 0.37)", "conduction_bottom_at": "Γ", "least_direct_gap_eV": 0.61, "least_direct_gap_at": "near k = (0, 0, 0.21)", "band_gap_with_spin_orbit_eV": 0.14, "least_direct_gap_with_spin_orbit_eV": 0.24}, "structure": {"cell": {"a": 4.699, "c": 7.617}, "sites": [["Cd", "2d", "1/3", "2/3", 0.3729], ["Pb", "1a", 0, 0, 0], ["Sb", "2d", "1/3", "2/3", 0.763]], "relaxed_in": "r²SCAN+rVV10", "starting_structure": "a guess, made by putting other elements into another crystal's structure, and relaxing or resizing it with learned potentials"}, "ground_state": {"method": "r²SCAN+rVV10", "program": "dft", "energy_above_hull_meV_per_atom": 0, "band_gap_eV": 0.17, "band_gap_with_spin_orbit_eV": 0.0, "magnetic_order": "none"}, "notes_on_the_results": {"notes": ["In so narrow a gap the coupling may have inverted the bands, which this calculation doesn't check."]}, "run_times": {"this_property": ["HSE06 single point with band energies, 3 runs (5 atoms, 144 k-points): from 34 s (bands at 8 k-points) to 35 s (bands at 9 k-points) on 16 vCPUs (Intel Xeon), summing to 1.7 min.", "HSE06+SOC single point with band energies, 4 runs (5 atoms, 144 k-points): from 1.9 min to 5.5 min (both of those: bands at 4 k-points) on 16 vCPUs, summing to 16 min.", "Together these used 4.8 vCPU-hours."]}}